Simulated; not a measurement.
{"reaction": "Si(OCH3)4 + Zn(C2H5)2 → Si(CH2CH3)(OCH3)3 + Zn(C2H5)(CH3O)", "what": "Exchange of ligands in the gas: CH3O on Si changes places with C2H5 on the Zn of Zn(C2H5)2.", "about": "One reaction of two uncharged molecules in the gas. The first is a precursor for atomic layer or chemical vapour deposition, a fragment of one or the product of its earlier exchanges, and the other a co-reactant, etchant, by-product or radical that it may meet. Such reactions run where doses overlap, and are only analogues of those on a surface. The reaction was listed by rule, so the same pair may react faster in another way, and its molecules may never have been made. Each is taken as a monomer, though some, such as BH3 and many of Al's, dimerise. Formulas show which atoms are joined, and no multiple bonds.", "method": {"program": "PySCF 2.15.1, in Gaussian basis sets with density fitting. Elements beyond Kr have scalar-relativistic core potentials, and lighter ones no relativity.", "search": "The learned potential OrbMol-v2 searched each molecule's shapes, conformers and spins. It sought the path from random guesses with the bonds half made, and by drawing the free molecules together, and followed each saddle down on both sides. Isomers of one complex are taken to interconvert freely.", "structures": "The lowest few forms of each molecule and the lowest path's saddles were relaxed in ωB97X-D3(BJ), in def2-TZVP with def2-SVP on C and H. So were that path's intermediates, and the reactants' complex and the deepest one where the potential binds them by over 34 kJ/mol, in one whole spin. That functional also gave the harmonic vibrations (by finite differences), the dipoles, the Mayer bond orders and the Hirshfeld charges, whose free atoms are spherical, spin-restricted Hartree–Fock ones.", "energies": "Single points on those structures in def2-TZVPD, with no counterpoise correction. ωB97M-V is the main method, and each molecule has the spin that is lowest in it. Open shells are unrestricted, and so is a singlet saddle, pair's complex or molecule with a partly filled d shell, where ωB97X-D3(BJ) finds that lower. Those states were tested for stability only in that functional, from which the others start. The d⁰ molecules of Cr, Ru and Os were tested too, unless a doubt says otherwise, but are taken as open shells only where all four functionals prefer that by 8 kJ/mol or more, since exact exchange favours it. Other singlet molecules are restricted and untested. r²SCAN has no exact exchange, and usually puts barriers too low. Spin–orbit coupling is left out, but for the levels of free O, OH and halogen atoms, which are from separate first-order PBE0 runs in our DFT code.", "CCSD(T)": "On restricted Hartree–Fock orbitals with a frozen core, in def2-TZVPP, plus MP2's change on going to def2-QZVPP. It isn't extrapolated to a complete basis. Transition metals' outer s and p shells, and the d shells of Ga to Br and In to I, are correlated in these valence bases with no counterpoise correction, which overbinds their saddles and complexes (by up to 26 kJ/mol, or 39%, in a few tests in MP2).", "thermal_terms": "Ideal gases at 1 bar, of rigid rotors with unscaled harmonic vibrations, each in one conformer. The entropy of modes under about 100 cm⁻¹ is damped by Grimme's formula. All the methods share these terms.", "rates": "Transition-state theory from the free reactants over each saddle, with Eckart's tunnelling. That is in series with their meeting, as hard spheres 5 Å across, and with the products' parting, by detailed balance with such a meeting (or for a single product, with its falling apart at kT/h). They're forward rates, in the limit of high pressure, with any complex in a steady state. An error of 10 kJ/mol changes one eightfold at 300 °C. The shared entropies' error can be tenfold too, and isn't in the spread."}, "known_errors": ["Against measurements on small molecules, ωB97M-V missed three of our five marks. Its reaction enthalpies are off by 7 kJ/mol on average (8%) in 27 cases with no transition metal, which passed, and by 20 (24%) in 14 with one, which missed. Its 16 rates of abstraction are off threefold on average, which passed. Its 12 other rates are off twentyfold, and their changes between like cases by 106%, which missed. The worst are its only two of transition metals: Ti(NMe2)4 with NH3 is ten million times too slow, for no known reason, and Fe(CO)4 with H2, which changes spin, 20,000 times too fast. Its 20 activation energies are off by 7 kJ/mol (42%), which missed. In that order CCSD(T), which lacks that Ti case, is off by 6%, 16%, elevenfold, eightfold and 21%. Four more cases have no calculated rate. Nearly all the rates are of silanes and germanes, and none is of Mo, W, Ru, Rh or Ir, nor of an exchange between centres, a silylation, an addition to an oxo or a transfer of O.", "In 47 random cases with a rate, most of them small, a separate search from other random starts gave one over ten times higher in 1 (2%), by 300,000 times, and over ten times lower in 2.", "DFT refines only the potential's lowest saddle for a stage, unless that fails. "], "molecules": {"Si(OCH3)4": {"spin": "singlet", "reacting_bonds": ["Si–O 1.63 Å, order 1.21"], "charges_e": ["Si +0.55"], "dipole_D": 0.01, "symmetry_number": 2}, "Zn(C2H5)2": {"spin": "singlet", "reacting_bonds": ["Zn–C 1.96 Å, order 0.97"], "charges_e": ["Zn +0.48"], "dipole_D": 0.13, "symmetry_number": 2}, "Si(CH2CH3)(OCH3)3": {"spin": "singlet", "reacting_bonds": ["Si–C 1.85 Å, order 1.12"], "charges_e": ["Si +0.51"], "dipole_D": 1.18, "symmetry_number": 1}, "Zn(C2H5)(CH3O)": {"spin": "singlet", "reacting_bonds": ["Zn–O 1.78 Å, order 0.90"], "charges_e": ["Zn +0.55"], "dipole_D": 1.65, "symmetry_number": 1}}, "reaction_enthalpy_at_298_K_kJ_mol": {"ωB97M-V": 47.9, "PW6B95-D3(BJ)": 47.0, "PBE0-D3(BJ)": 43.4, "r²SCAN-D4": 44.5, "CCSD(T)": 52.0, "range": "8.6 kJ/mol, 18% of their mean size", "signs": "agree"}, "of_which_zero_point_kJ_mol": -0.7, "reaction_entropy_at_298_K_J_mol_K": 21.7, "ωB97M-V_reaction_free_energy_at_1_bar_kJ_mol": {"100 °C": 39.8, "200 °C": 37.7, "300 °C": 35.6, "400 °C": 33.6}, "paths": [{"whole_spin": "singlet", "tries": 224, "path": "The lowest found. A lower one may exist.", "stages": [{"saddle_between": "the reactants' complex and the products' complex, by descents on the potential, whose saddle is like this one", "imaginary_mode_cm-1": "162i", "enthalpy_over_the_free_reactants_at_298_K_kJ_mol": {"ωB97M-V": 67.5, "PW6B95-D3(BJ)": 61.7, "PBE0-D3(BJ)": 70.4, "r²SCAN-D4": 65.5, "range": "8.7 kJ/mol, 13% of their mean size", "signs": "agree"}, "of_which_zero_point_kJ_mol": 7.0, "entropy_at_298_K_J_mol_K": -231.3, "parting": ["Si–O 1.69 Å, order 0.92", "Zn–C 2.10 Å, order 0.54"], "forming": ["Si–C 2.30 Å, order 0.61", "Zn–O 2.21 Å, order 0.19"], "other_bonds_between_the_two": ["Si–Zn 2.56 Å, order 0.14", "O–Zn 2.24 Å, order 0.18"], "charge_on_the_first_reactants_atoms_e": -0.09, "structure_Å": "C 0.00 0.00 0.00; H -0.12 -0.40 1.02; H 0.66 0.88 0.05; H -0.99 0.32 -0.37; O 0.51 -1.00 -0.86; Si 1.99 -0.98 -1.59; O 2.96 -2.37 -1.74; C 4.20 -2.59 -1.07; H 4.78 -1.66 -0.98; H 4.03 -3.01 -0.06; H 4.77 -3.32 -1.66; O 2.87 -0.19 -0.38; C 2.87 -0.58 0.97; H 3.90 -0.80 1.30; H 2.26 -1.48 1.15; H 2.48 0.23 1.61; O 2.42 0.11 -2.81; C 3.26 1.25 -2.65; H 2.83 1.96 -1.92; H 4.26 0.96 -2.29; H 3.35 1.74 -3.63; Zn 2.75 -1.78 -3.89; C 4.24 -1.97 -5.15; H 3.93 -1.67 -6.16; H 4.51 -3.04 -5.23; C 5.47 -1.16 -4.72; H 5.83 -1.45 -3.72; H 5.26 -0.08 -4.67; H 6.33 -1.29 -5.41; C 0.78 -2.03 -3.23; H 0.36 -2.63 -2.42; H 0.96 -2.84 -3.99; C -0.25 -1.06 -3.82; H -0.53 -0.29 -3.08; H -1.19 -1.57 -4.12; H 0.14 -0.53 -4.70"}], "lowest_complexes_found": [{"what": "the reactants' complex", "enthalpy_over_the_free_reactants_at_298_K_kJ_mol": {"ωB97M-V": -35.0, "PW6B95-D3(BJ)": -32.5, "PBE0-D3(BJ)": -30.7, "r²SCAN-D4": -33.4, "range": "4.3 kJ/mol, 13% of their mean size", "signs": "agree"}, "entropy_at_298_K_J_mol_K": -172.0, "parting": ["Si–O 1.64 Å, order 1.06", "Zn–C 1.97 Å, order 0.96"], "forming": ["Si–C 3.94 Å, order 0.00", "Zn–O 2.39 Å, order 0.07"], "charge_on_the_first_reactants_atoms_e": 0.12}]}], "rates": {"°C": [100, 200, 300, 400], "log10_rate_constant_cm3_per_molecule_and_s": {"ωB97M-V": [-27.8, -25.5, -23.9, -22.7], "PW6B95-D3(BJ)": [-27.0, -24.8, -23.3, -22.3], "PBE0-D3(BJ)": [-28.2, -25.8, -24.1, -22.9], "r²SCAN-D4": [-27.5, -25.2, -23.7, -22.6], "range": [1.2, 1.0, 0.8, 0.6]}, "ωB97M-V_log10_chance_per_collision": [-18.2, -15.9, -14.4, -13.3], "ωB97M-V_limited_at_300_°C_by": "a saddle", "ωB97M-V_tunnelling_factor_at_the_highest_saddle": [1.0, 1.0, 1.0, 1.0]}, "run_times": ["search over shapes, conformers and spins, with the learned potential OrbMol-v2, 4 runs (13 to 23 atoms): 29 to 131 s each on 4 vCPUs (AMD EPYC, Intel Xeon).", "ωB97X-D3(BJ) relaxations and vibrations, and single points in four functionals, in PySCF, 4 runs (13 to 23 atoms): 303 to 2,215 s each on 8 vCPUs (AMD EPYC, Intel Xeon).", "search for a reaction's path, with the learned potential OrbMol-v2, 2 runs (36 atoms): 3,044 to 3,376 s each on 16 vCPUs (AMD EPYC).", "ωB97X-D3(BJ) saddle search and vibrations, and single points in four functionals, in PySCF (36 atoms): 3,624 s on 32 vCPUs (AMD EPYC).", "ωB97X-D3(BJ) relaxation of a complex, its vibrations, and single points in four functionals, in PySCF (36 atoms): 3,428 s on 32 vCPUs (AMD EPYC).", "CCSD(T) in a triple-zeta basis, and MP2 in that and a quadruple-zeta one, in PySCF, 2 runs (21 to 23 atoms): 3,160 to 8,903 s each on 32 vCPUs (AMD EPYC).", "CCSD(T) in a triple-zeta basis, and MP2 in that and a quadruple-zeta one, in PySCF, 2 runs (13 to 15 atoms): 851 to 1,568 s each on 16 vCPUs (AMD EPYC)."]}